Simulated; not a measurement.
{"reaction": "SiF4 + CH3SH → SiF3SCH3 + HF", "what": "Protolysis in the gas: the CH3S of CH3SH takes the place of F on Si, and that leaves with its H.", "about": "One reaction of two uncharged molecules in the gas. The first is a precursor for atomic layer or chemical vapour deposition, a fragment of one or the product of its earlier exchanges, and the other a co-reactant, etchant, by-product or radical that it may meet. Such reactions run where doses overlap, and are only analogues of those on a surface. The reaction was listed by rule, so the same pair may react faster in another way, and its molecules may never have been made. Each is taken as a monomer, though some, such as BH3 and many of Al's, dimerise. Formulas show which atoms are joined, and no multiple bonds.", "method": {"program": "PySCF 2.15.1, in Gaussian basis sets with density fitting. Elements beyond Kr have scalar-relativistic core potentials, and lighter ones no relativity.", "search": "The learned potential OrbMol-v2 searched each molecule's shapes, conformers and spins. It sought the path from random guesses with the bonds half made, and by drawing the free molecules together, and followed each saddle down on both sides. Isomers of one complex are taken to interconvert freely.", "structures": "The lowest few forms of each molecule and the lowest path's saddles were relaxed in ωB97X-D3(BJ), in def2-TZVP with def2-SVP on C and H. So were that path's intermediates, and the reactants' complex and the deepest one where the potential binds them by over 34 kJ/mol, in one whole spin. That functional also gave the harmonic vibrations (by finite differences), the dipoles, the Mayer bond orders and the Hirshfeld charges, whose free atoms are spherical, spin-restricted Hartree–Fock ones.", "energies": "Single points on those structures in def2-TZVPD, with no counterpoise correction. ωB97M-V is the main method, and each molecule has the spin that is lowest in it. Open shells are unrestricted, and so is a singlet saddle, pair's complex or molecule with a partly filled d shell, where ωB97X-D3(BJ) finds that lower. Those states were tested for stability only in that functional, from which the others start. The d⁰ molecules of Cr, Ru and Os were tested too, unless a doubt says otherwise, but are taken as open shells only where all four functionals prefer that by 8 kJ/mol or more, since exact exchange favours it. Other singlet molecules are restricted and untested. r²SCAN has no exact exchange, and usually puts barriers too low. Spin–orbit coupling is left out, but for the levels of free O, OH and halogen atoms, which are from separate first-order PBE0 runs in our DFT code.", "CCSD(T)": "On restricted Hartree–Fock orbitals with a frozen core, in def2-TZVPP, plus MP2's change on going to def2-QZVPP. It isn't extrapolated to a complete basis. Transition metals' outer s and p shells, and the d shells of Ga to Br and In to I, are correlated in these valence bases with no counterpoise correction, which overbinds their saddles and complexes (by up to 26 kJ/mol, or 39%, in a few tests in MP2).", "thermal_terms": "Ideal gases at 1 bar, of rigid rotors with unscaled harmonic vibrations, each in one conformer. The entropy of modes under about 100 cm⁻¹ is damped by Grimme's formula. All the methods share these terms.", "rates": "Transition-state theory from the free reactants over each saddle, with Eckart's tunnelling. That is in series with their meeting, as hard spheres 5 Å across, and with the products' parting, by detailed balance with such a meeting (or for a single product, with its falling apart at kT/h). They're forward rates, in the limit of high pressure, with any complex in a steady state. An error of 10 kJ/mol changes one eightfold at 300 °C. The shared entropies' error can be tenfold too, and isn't in the spread."}, "known_errors": ["Against measurements on small molecules, ωB97M-V missed three of our five marks. Its reaction enthalpies are off by 7 kJ/mol on average (8%) in 27 cases with no transition metal, which passed, and by 20 (24%) in 14 with one, which missed. Its 16 rates of abstraction are off threefold on average, which passed. Its 12 other rates are off twentyfold, and their changes between like cases by 106%, which missed. The worst are its only two of transition metals: Ti(NMe2)4 with NH3 is ten million times too slow, for no known reason, and Fe(CO)4 with H2, which changes spin, 20,000 times too fast. Its 20 activation energies are off by 7 kJ/mol (42%), which missed. In that order CCSD(T), which lacks that Ti case, is off by 6%, 16%, elevenfold, eightfold and 21%. Four more cases have no calculated rate. Nearly all the rates are of silanes and germanes, and none is of Mo, W, Ru, Rh or Ir, nor of an exchange between centres, a silylation, an addition to an oxo or a transfer of O.", "In 47 random cases with a rate, most of them small, a separate search from other random starts gave one over ten times higher in 1 (2%), by 300,000 times, and over ten times lower in 2.", "DFT refines only the potential's lowest saddle for a stage, unless that fails. "], "molecules": {"SiF4": {"spin": "singlet", "reacting_bonds": ["Si–F 1.57 Å, order 1.20"], "charges_e": ["Si +0.69"], "dipole_D": 0.0, "symmetry_number": 12}, "CH3SH": {"spin": "singlet", "reacting_bonds": ["H–S 1.34 Å, order 0.98"], "dipole_D": 1.59, "symmetry_number": 1}, "SiF3SCH3": {"spin": "singlet", "reacting_bonds": ["Si–S 2.08 Å, order 1.26"], "charges_e": ["Si +0.54"], "dipole_D": 2.48, "symmetry_number": 1}, "HF": {"spin": "singlet", "reacting_bonds": ["H–F 0.93 Å, order 0.97"], "dipole_D": 1.9, "symmetry_number": 1}}, "reaction_enthalpy_at_298_K_kJ_mol": {"ωB97M-V": 88.2, "PW6B95-D3(BJ)": 87.3, "PBE0-D3(BJ)": 79.3, "r²SCAN-D4": 89.9, "CCSD(T)": 93.9, "range": "14.6 kJ/mol, 17% of their mean size", "signs": "agree"}, "of_which_zero_point_kJ_mol": -0.8, "reaction_entropy_at_298_K_J_mol_K": -0.6, "ωB97M-V_reaction_free_energy_at_1_bar_kJ_mol": {"100 °C": 88.8, "200 °C": 89.2, "300 °C": 89.5, "400 °C": 89.7}, "paths": [{"whole_spin": "singlet", "tries": 192, "path": "The lowest found. A lower one may exist.", "stages": [{"saddle_between": "the reactants' complex and the products' complex, by descents in DFT", "imaginary_mode_cm-1": "910i", "enthalpy_over_the_free_reactants_at_298_K_kJ_mol": {"ωB97M-V": 149.4, "PW6B95-D3(BJ)": 146.3, "PBE0-D3(BJ)": 134.7, "r²SCAN-D4": 132.3, "CCSD(T)": 169.8, "range": "37.5 kJ/mol, 26% of their mean size", "signs": "agree"}, "of_which_zero_point_kJ_mol": -2.3, "entropy_at_298_K_J_mol_K": -149.4, "parting": ["Si–F 1.91 Å, order 0.61", "H–S 1.57 Å, order 0.57"], "forming": ["Si–S 2.23 Å, order 0.89", "H–F 1.21 Å, order 0.37"], "charge_on_the_first_reactants_atoms_e": -0.29, "structure_Å": "F 0.00 0.00 0.00; Si -1.41 0.19 -1.28; F -2.03 1.28 -0.32; F -2.37 0.38 -2.56; F -1.71 -1.35 -1.01; C 0.53 -0.86 -3.39; H -0.27 -0.84 -4.13; H 1.51 -0.89 -3.89; H 0.41 -1.74 -2.74; S 0.45 0.67 -2.42; H 0.73 0.21 -0.95"}]}], "rates": {"°C": [100, 200, 300, 400], "log10_rate_constant_cm3_per_molecule_and_s": {"ωB97M-V": [-34.9, -30.5, -27.5, -25.4], "PW6B95-D3(BJ)": [-34.5, -30.1, -27.2, -25.2], "PBE0-D3(BJ)": [-32.9, -28.9, -26.2, -24.3], "r²SCAN-D4": [-32.5, -28.6, -25.9, -24.1], "CCSD(T)": [-37.8, -32.7, -29.4, -27.0], "range": [5.3, 4.1, 3.5, 2.9]}, "ωB97M-V_log10_chance_per_collision": [-25.5, -21.1, -18.2, -16.1], "ωB97M-V_limited_at_300_°C_by": "a saddle", "ωB97M-V_tunnelling_factor_at_the_highest_saddle": [1.8, 1.4, 1.3, 1.2]}, "run_times": ["search over shapes, conformers and spins, with the learned potential OrbMol-v2, 4 runs (2 to 9 atoms): 12 to 51 s each on 4 vCPUs (AMD EPYC).", "ωB97X-D3(BJ) relaxations and vibrations, and single points in four functionals, in PySCF, 2 runs (5 to 9 atoms): 58 to 303 s each on 8 vCPUs (AMD EPYC, Intel Xeon).", "ωB97X-D3(BJ) relaxations and vibrations, and single points in four functionals, in PySCF, 2 runs (2 to 6 atoms): 10 to 39 s each on 4 vCPUs (AMD EPYC).", "search for a reaction's path, with the learned potential OrbMol-v2, 2 runs (11 atoms): 217 to 370 s each on 16 vCPUs (AMD EPYC).", "ωB97X-D3(BJ) saddle search and vibrations, and single points in four functionals, in PySCF (11 atoms): 1,037 s on 8 vCPUs (AMD EPYC).", "CCSD(T) in a triple-zeta basis, and MP2 in that and a quadruple-zeta one, in PySCF (11 atoms): 1,163 s on 16 vCPUs (AMD EPYC).", "CCSD(T) in a triple-zeta basis, and MP2 in that and a quadruple-zeta one, in PySCF, 2 runs (5 to 9 atoms): 86 to 693 s each on 8 vCPUs (AMD EPYC).", "CCSD(T) in a triple-zeta basis, and MP2 in that and a quadruple-zeta one, in PySCF, 2 runs (2 to 6 atoms): 4 to 28 s each on 4 vCPUs (AMD EPYC)."]}